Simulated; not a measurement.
{"title": "Diffusion of Ar through ordered TiAlN₂, as an interstitial", "series": ["Ar in conducting nitrides, between the sites", "Light impurities in ordered TiAlN₂, between the sites"], "method": "Plane-wave PAW DFT in VASP 6.6.1, in a neutral periodic cell of the ideal crystal, of fixed size, with no spin–orbit coupling. The supercells have no spin, though PBEsol tested the guest's main structures for a moment. The learned potentials PET-OMat-S 1.0 and PET-MAD-S 1.6 proposed structures and shaped the optimiser's steps, and give none of the values. r²SCAN relaxed them with quicker settings: a coarse 2×2×2 k-mesh, a smearing of 0.2 eV, a cutoff of 400 eV, and softer PAW datasets, some with fewer semicore shells. Those also gave the guest's force constants, by central differences with the host held still. Its final energies are single points at 500 eV, with the recommended or harder datasets, on a 5×5×5 mesh in the coarse mesh's density (Harris's energy), extrapolated from a smearing of 0.1 eV to none. For those each structure was given any symmetry that it had within 0.1 Å, and stretched to those datasets' lattice, which was relaxed at 800 eV. r²SCAN+rVV10, PBEsol and RPBE gave single points at those structures on the coarse mesh, stretched to each one's own lattice (for r²SCAN+rVV10 only to first order, by the pressure), and take r²SCAN's correction for the mesh and its force constants. Each relaxed its own gases and elements.", "search": "Between them the potentials found 40 forms and tried 215 paths. r²SCAN's runs on those that could matter numbered 60 for single points, 3 for relaxations and 6 for searches for saddles. Each new saddle that converged was followed down to its ends. Twenty random cases were searched again, harder and from another seed but with the same potentials. They gave no path that was over 0.02 eV (1%) lower. The guest may push out a host atom that stays near, but the crystal has no other defect. In a real film, grain boundaries are often much faster than the lattice.", "definitions": "A migration barrier is the highest saddle of the lowest path found on which the guest can travel without end in those directions, over its lowest form. Directions are on the conventional cell's three axes. The diffusivity is a lone interstitial's, from harmonic transition-state theory for each hop found, summed over the crystal's network of them. It counts only the guest's own vibrations, and leaves out the host's, tunnelling, recrossing, expansion, melting and changes of phase. The theory fails where a barrier is under a few kT, and an error of 0.1 eV is 0.75 decades at 400 °C. The activation energy and D₀ are those of the tangent to ln D against 1/kT. The permeability is the interstitials' steady flux times a film's thickness, with 1 bar of each named gas on one side and no guest on the other. It assumes a dilute solution, surfaces in equilibrium with the gases, and that no compound of the guest forms, so under a reactive gas it's only a coefficient, to be scaled down to the guest's real activity. A relaxation volume is the defect's swelling of the crystal at a fixed shape: the rise in the cell's pressure times its volume, over the bulk modulus for an even scaling of the perfect crystal. A free crystal's can differ much where the crystal is anisotropic or its atoms shift under pressure, and a small one even in sign. The strain energy is roughly what the even swelling would release, and hasn't been taken off.", "known_errors": "We found no sound measurement for this sort of guest and host, so these values are unchecked. In tests, a still finer mesh moved barriers by up to 0.04 eV (3%) in eight cases, harder datasets at 600 eV by up to 0.01 eV (1%) in six, and a self-consistent density by as much in five. The fine mesh's own correction can be 0.2 eV (about 10%), so the path that the coarse one chose may not be quite the lowest. The cell's size wasn't tested. Relaxation volumes come from the coarse mesh, and were up to 12% off for five interstitials, and probably about 20% for copper's vacancy, though one doubtful test gave 50%. A hop that seemed to lie well under the highest had only one single point, which can miss its top.", "doubts": ["Some of these results are doubtful; see the notes after them."], "host": {"name": "ordered TiAlN₂", "structure": "rock salt with its two metals in the γ-LiFeO₂ order, as a model of the random alloy", "space_group": "I4_1/amd (141)", "r²SCAN lattice constants, Å": [4.155, 4.155, 8.318], "r²SCAN bulk modulus, under a uniform stretch with no relaxation, GPa": 278, "supercell": "128 sites, about 12 Å or more from their images", "formation energy, eV per atom": {"r²SCAN": -1.56, "r²SCAN+rVV10": -1.63, "PBEsol": -1.52, "RPBE": -1.14}, "r²SCAN mean Bader charges, e": {"Ti": 1.82, "Al": 2.46, "N": -2.14}}, "traps": "In r²SCAN, the Al vacancy binds this guest by 5.40 eV. That vacancy isn't a plain one: when alone a host atom takes another element's site, and with the guest a host atom takes another element's site. In r²SCAN, the N vacancy binds this guest by 6.02 eV. In r²SCAN, the Ti vacancy binds this guest by 5.44 eV. That vacancy isn't a plain one: when alone a host atom takes another element's site, and with the guest a host atom takes another element's site. With vacancies in equilibrium, r²SCAN has at most about 10^-33 of the guests as interstitials at 400 °C. So a measured diffusivity would be that much lower, unless the guest moves faster with vacancies, which wasn't calculated. Such traps lower the effective diffusivity, but not the steady permeation by interstitials.", "values": {"migration barrier within the (0 0 1) plane, eV": {"static": {"r²SCAN": 2.36, "r²SCAN+rVV10": 2.42, "PBEsol": 2.69, "RPBE": 2.23}, "with zero-point energies": {"r²SCAN": 2.35, "r²SCAN+rVV10": 2.41, "PBEsol": 2.68, "RPBE": 2.23}}, "migration barrier in all three dimensions, eV": {"static": {"r²SCAN": 2.51, "r²SCAN+rVV10": 2.55, "PBEsol": 2.7, "RPBE": 2.34}, "with zero-point energies": {"r²SCAN": 2.5, "r²SCAN+rVV10": 2.54, "PBEsol": 2.7, "RPBE": 2.33}}, "directions": "At its barrier, travel within the (0 0 1) plane is by separate channels or layers that run different ways, and one guest keeps to one of them. They meet 2.54 eV over the lowest form, in r²SCAN with the quicker settings.", "diffusivity in the fastest direction": {"direction, in r²SCAN at 400 °C": "within the (0 0 1) plane", "log₁₀ D, with D in m²/s": {"100 °C": {"r²SCAN": -39.1, "r²SCAN+rVV10": -39.9, "PBEsol": -43.1, "RPBE": -37.4}, "400 °C": {"r²SCAN": -24.8, "r²SCAN+rVV10": -25.2, "PBEsol": -26.9, "RPBE": -23.7}, "800 °C": {"r²SCAN": -18.1, "r²SCAN+rVV10": -18.4, "PBEsol": -19.3, "RPBE": -17.4}}, "activation energy at 400 °C, eV": {"r²SCAN": 2.39, "r²SCAN+rVV10": 2.45, "PBEsol": 2.7, "RPBE": 2.27}, "log₁₀ D₀ at 400 °C, with D₀ in m²/s": {"r²SCAN": -6.9, "r²SCAN+rVV10": -6.9, "PBEsol": -6.7, "RPBE": -6.8}}, "log₁₀ of the permeability in the fastest direction, in atoms m⁻¹ s⁻¹": {"under Ar": {"100 °C": {"r²SCAN": -210.2, "r²SCAN+rVV10": -209.4, "PBEsol": -200.6, "RPBE": -200.1}, "400 °C": {"r²SCAN": -109.9, "r²SCAN+rVV10": -109.4, "PBEsol": -104.4, "RPBE": -104.2}, "800 °C": {"r²SCAN": -63.3, "r²SCAN+rVV10": -63.0, "PBEsol": -59.8, "RPBE": -59.7}}}}, "the lowest form, in r²SCAN": {"form": "The guest is on a site of N, 0.29 Å from its centre. Site with no atom of its own within 0.7 Å: N (3.1 Å from the guest). An atom of N (2.3 Å from the guest) lies off the sites, or shares one. An atom of N (3.7 Å from the guest) lies off the sites, or shares one.", "guest's nearest atoms' distances, Å": {"Al": [2.25, 2.45, 2.58], "N": [2.29, 2.66, 2.77, 2.79, 2.79], "Ti": [2.3, 2.35, 2.35]}, "guest's Bader charge, e": -0.29, "guest's Bader volume, Å³": 13.3, "quanta of the guest's vibrations, meV": [33, 40, 43], "relaxation volume, Å³": 23.2, "strain energy of the fixed cell, eV": 0.41, "atoms around the guest (x y z from it, Å)": "Al 0.00 2.25 -0.10; N 0.00 -1.69 -1.55; Ti 0.00 -0.18 2.29; Ti -2.33 -0.21 -0.11; Ti 2.33 -0.21 -0.11; Al 0.00 -0.03 -2.45; Al 0.00 -2.58 0.08; N 0.00 1.90 1.87; N 0.00 1.87 -2.04; N 2.06 1.88 -0.01; N -2.06 1.88 -0.01; N -2.06 -0.20 2.08; N 2.06 -0.20 2.08; N 0.00 -2.27 1.92; N -2.11 -2.28 0.03; N 2.11 -2.28 0.03; N 2.10 -0.16 -2.30; N -2.10 -0.16 -2.30; Al -2.08 1.88 1.96; Al 2.08 1.88 1.96"}, "the highest saddle for travel within the (0 0 1) plane, in r²SCAN": {"on a hop in which": "the guest moves 1.3 Å and an atom of N moves 1.2 Å", "form": "The guest lies 1.2 Å from the nearest site, which is one of Al. Sites with no atom of their own within 0.7 Å: Al (1.2 Å from the guest), N (1.4 Å from the guest). An atom of Al (2.0 Å from the guest) lies off the sites, or shares one. An atom of N (2.1 Å from the guest) lies off the sites, or shares one.", "guest's nearest atoms' distances, Å": {"Al": [2.02, 2.54], "N": [2.15, 2.2, 2.24, 2.54], "Ti": [2.23, 2.26]}, "guest's Bader charge, e": -0.28, "guest's Bader volume, Å³": 12.2, "quanta of the guest's vibrations across the path, meV": [48, 53], "relaxation volume, Å³": 29.4, "strain energy of the fixed cell, eV": 0.65}, "the highest saddle for travel in all three dimensions, in r²SCAN": {"on a hop in which": "an atom of N moves 1.36 Å and the guest moves 1.21 Å", "form": "The guest lies 0.82 Å from the nearest site, which is one of N. Site with no atom of its own within 0.7 Å: N (0.8 Å from the guest). An atom of N (2.1 Å from the guest) lies off the sites, or shares one.", "guest's nearest atoms' distances, Å": {"Al": [2.08, 2.15], "N": [2.12, 2.34, 2.47, 2.53], "Ti": [2.2, 2.68]}, "guest's Bader charge, e": -0.34, "guest's Bader volume, Å³": 12.7, "quanta of the guest's vibrations across the path, meV": [45, 48], "relaxation volume, Å³": 27.9, "strain energy of the fixed cell, eV": 0.59, "atoms around the guest (x y z from it, Å)": "Al 0.47 -0.87 1.83; N 0.93 -1.39 -1.31; Al 0.47 1.98 -0.69; Ti -2.01 -0.54 -0.72; N 0.37 1.86 1.37; N -1.82 -0.55 1.58; N -1.82 1.58 -0.76; Ti 2.52 -0.57 -0.69; Ti -1.72 1.58 1.44; N 2.35 -0.53 1.53; Al 0.16 -2.85 -0.64; Ti 0.33 -0.56 -2.86; N 2.40 1.57 -0.74; N 0.33 -2.65 1.31; N 0.33 1.54 -2.59; Ti 2.38 1.61 1.46; N -1.78 -2.61 -0.76; N -1.73 -0.53 -2.86; Ti -1.80 -2.60 1.46"}, "path": {"about": "These hops can be repeated without end, with any steps between forms that differ by under 0.35 Å, which are taken to have no barrier and aren't listed. Energies here are r²SCAN's with the quicker settings, which can be 0.1 eV or more off, over form A, which is the lowest. A form with no energy wasn't fully relaxed in DFT, and its shape may be a learned potential's.", "forms": {"A": {"energy, eV": 0.0, "form": "The guest is on a site of N, 0.29 Å from its centre. Site with no atom of its own within 0.7 Å: N (3.1 Å from the guest). An atom of N (2.3 Å from the guest) lies off the sites, or shares one. An atom of N (3.7 Å from the guest) lies off the sites, or shares one.", "guest's nearest atoms' distances, Å": {"Al": [2.25, 2.45, 2.58], "N": [2.29, 2.66, 2.77, 2.79, 2.79], "Ti": [2.3, 2.35, 2.35]}}, "B": {"energy, eV": null, "form": "The guest is on a site of N, 0.6 Å from its centre. An atom of N (2.1 Å from the guest) lies off the sites, or shares one.", "guest's nearest atoms' distances, Å": {"Al": [2.07, 2.53], "N": [2.1, 2.5, 2.56], "Ti": [2.23, 2.24, 2.46]}}, "C": {"energy, eV": null, "form": "The guest lies 1.33 Å from the nearest site, which is one of Al. Site with no atom of its own within 0.7 Å: Al (1.3 Å from the guest). An atom of Al (2.1 Å from the guest) lies off the sites, or shares one.", "guest's nearest atoms' distances, Å": {"Al": [2.05, 2.23], "N": [2.11, 2.14, 2.22, 2.4], "Ti": [2.21, 2.24]}}}, "hops": [{"from": "A", "to": "B", "top, eV": null, "note": "No saddle was shown to join these forms. The path is a learned potential's or a straight one, which DFT checked only by single points."}, {"from": "B", "to": "C", "in which": "the guest moves 1.3 Å and an atom of N moves 1.2 Å", "top, eV": 2.39}, {"from": "C", "to": "B", "in which": "the guest moves 1.3 Å and an atom of N moves 1.2 Å", "top, eV": 2.39}, {"from": "B", "to": "A", "top, eV": null, "note": "No saddle was shown to join these forms. The path is a learned potential's or a straight one, which DFT checked only by single points."}]}, "notes_on_the_results": {"doubts": ["The fixed cell holds 0.41 eV of strain with the lowest interstitial, and in a larger one its energy would probably be lower by half of that or more.", "The fixed cell holds 0.65 eV of strain with the highest saddle, and in a larger one its energy would probably be lower by half of that or more.", "The fixed cell holds 0.59 eV of strain with the highest saddle of a further direction, and in a larger one its energy would probably be lower by half of that or more.", "A hop for a further direction lies only a little under the highest by a single point, and its saddle wasn't converged, so that barrier might be higher."]}, "run_times": ["a perfect crystal, relaxed in r²SCAN in VASP, 4 runs (1 to 8 atoms): 50 to 2,509 s each on 32 vCPUs (AMD EPYC).", "a perfect crystal, relaxed in PBEsol in VASP, 3 runs (1 to 8 atoms): 27 to 818 s each on 32 vCPUs (AMD EPYC).", "a perfect crystal, relaxed in RPBE in VASP, 3 runs (1 to 8 atoms): 27 to 925 s each on 32 vCPUs (AMD EPYC).", "a perfect crystal, relaxed in r²SCAN+rVV10 in VASP, 3 runs (1 to 8 atoms): 52 to 1,733 s each on 32 vCPUs (AMD EPYC).", "a reference gas, relaxed in r²SCAN in VASP, with its vibrations, 2 runs (1 to 2 atoms): 55 to 351 s each on 16 vCPUs (AMD EPYC).", "a reference gas, relaxed in PBEsol in VASP, with its vibrations, 2 runs (1 to 2 atoms): 25 to 131 s each on 16 vCPUs (AMD EPYC, Intel Xeon).", "a reference gas, relaxed in RPBE in VASP, with its vibrations, 2 runs (1 to 2 atoms): 31 to 185 s each on 16 vCPUs (AMD EPYC).", "a reference gas, relaxed in r²SCAN+rVV10 in VASP, with its vibrations, 2 runs (1 to 2 atoms): 80 to 1,448 s each on 16 vCPUs (AMD EPYC, Intel Xeon).", "single points in r²SCAN and r²SCAN+rVV10 in VASP, with Bader charges by critic2, and r²SCAN's levels on the fine mesh, 7 runs (128 to 129 atoms): 3,148 to 10,557 s each on 32 vCPUs (AMD EPYC, Intel Xeon).", "a PBEsol single point in VASP, on the coarse mesh, 7 runs (128 to 129 atoms): 623 to 1,342 s each on 16 vCPUs (AMD EPYC, Intel Xeon).", "a RPBE single point in VASP, on the coarse mesh, 7 runs (128 to 129 atoms): 852 to 1,480 s each on 16 vCPUs (AMD EPYC, Intel Xeon).", "a search for forms and paths with the learned potential PET-OMat-S 1.0, which only proposes structures (129 atoms): 1,769 s on 8 vCPUs (AMD EPYC).", "a search for forms and paths with the learned potential PET-MAD-S 1.6, which only proposes structures (129 atoms): 2,378 s on 8 vCPUs (AMD EPYC).", "the choice of the next runs, with any further paths from the learned potential PET-OMat-S 1.0, 9 runs: 2 to 231 s each on 4 vCPUs (AMD EPYC, Intel Xeon).", "a r²SCAN single point in VASP, to screen a proposed structure, 60 runs (129 atoms): 314 to 1,498 s each on 16 vCPUs (AMD EPYC, Intel Xeon).", "a r²SCAN relaxation in VASP, with the guest's force constants, 3 runs (129 atoms): 1,738 to 2,288 s each on 32 vCPUs (AMD EPYC, Intel Xeon).", "a r²SCAN search for a saddle in VASP, with the guest's force constants and a descent to its ends, 6 runs (129 atoms): 3,038 to 7,124 s each on 32 vCPUs (AMD EPYC, Intel Xeon).", "PBEsol single points in VASP, with and without spin, 2 runs (129 atoms): 1,536 to 2,368 s each on 16 vCPUs (AMD EPYC, Intel Xeon)."]}